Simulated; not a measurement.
{"formula": "Ba4BiSbO8", "space_group": "Cmmm", "property": "infrared spectrum", "method": {"name": "r²SCAN, from the harmonic vibrations at Γ and the Born charges", "program": "dft", "known_error": "In our tests of r²SCAN on 200 measured infrared and Raman lines of 41 crystals, half of the frequencies were within 1.6% and nine in ten within 7%, soft ones worst, but no intensity was compared with a measurement."}, "notes": ["By symmetry, the optical modes are 6Ag + 5B1g + 2B2g + 5B3g, seen in Raman spectra alone; 7B1u + 6B2u + 7B3u, seen in infrared spectra alone; and Au, seen in neither.", "Only a few kinds of bond are examined in naming a mode's motion, so it may also stretch others.", "The lines are at their harmonic, transverse frequencies, and a negative one is imaginary. Stability away from Γ wasn't calculated. Intensities are areas, averaged over directions and for a mole of the formula as it's written. A relative one has the largest as 100, and is null where symmetry forbids the line. Brackets give the direction of the field that is absorbed. Only the main shares of the kinetic energy are given.", "The values leave out spin–orbit coupling.", "The remaining notes are on the crystal's structure and ground state.", "With spin–orbit coupling a gap in r²SCAN is usually too narrow, so it needn't be nearer the real one than the gap without."], "structure": {"cell": {"a": 6.031, "b": 13.495, "c": 6.089}, "sites": [["Ba", "4i", 0, 0.355, 0], ["Ba", "4j", 0, 0.1482, 0.5], ["Bi", "2a", 0, 0, 0], ["Sb", "2c", 0.5, 0, 0.5], ["O", "4i", 0, 0.1721, 0], ["O", "4j", 0, 0.3488, 0.5], ["O", "8o", 0.2647, 0, 0.2723]], "relaxed_in": "r²SCAN", "starting_structure": "a guess, made by putting other elements into another crystal's structure, and relaxing or resizing it with learned potentials"}, "values": {"infrared_active_lines": 20, "strongest_line_cm-1": null, "as_calculated_for_the_unstable_structure": {"strongest_line_cm-1": 286, "its_intensity_km_per_mol": 3582, "total_intensity_km_per_mol": 12994, "highest_polar_longitudinal_frequency_cm-1": 643, "lines": [{"frequency_cm-1": -84, "symmetry": "B3g", "relative_intensity": null, "raman_active": true, "kinetic_energy": "O 77%, Ba 23%"}, {"frequency_cm-1": -62, "symmetry": "B1u (∥ c)", "relative_intensity": 9, "raman_active": false, "kinetic_energy": "O 58%, Ba 41%"}, {"frequency_cm-1": -56, "symmetry": "B3u (∥ a)", "relative_intensity": 6, "raman_active": false, "kinetic_energy": "O 76%, Ba 24%"}, {"frequency_cm-1": 45, "symmetry": "B1g", "relative_intensity": null, "raman_active": true, "kinetic_energy": "Ba 60%, O 40%"}, {"frequency_cm-1": 72, "symmetry": "B3g", "relative_intensity": null, "raman_active": true, "kinetic_energy": "Ba 87%"}, {"frequency_cm-1": 75, "symmetry": "B1g", "relative_intensity": null, "raman_active": true, "kinetic_energy": "Ba 94%"}, {"frequency_cm-1": 78, "symmetry": "B3u (∥ a)", "relative_intensity": 1, "raman_active": false, "kinetic_energy": "Ba 70%, Bi 21%"}, {"frequency_cm-1": 92, "symmetry": "B2u (∥ b)", "relative_intensity": 0, "raman_active": false, "kinetic_energy": "Ba 84%"}, {"frequency_cm-1": 95, "symmetry": "B1u (∥ c)", "relative_intensity": 4, "raman_active": false, "kinetic_energy": "Ba 56%, Bi 32%"}, {"frequency_cm-1": 97, "symmetry": "B2g", "relative_intensity": null, "raman_active": true, "kinetic_energy": "O 100%", "motion": "turns SbO₆ groups"}, {"frequency_cm-1": 100, "symmetry": "B3g", "relative_intensity": null, "raman_active": true, "kinetic_energy": "Ba 80%, O 20%"}, {"frequency_cm-1": 109, "symmetry": "B3u (∥ a)", "relative_intensity": 10, "raman_active": false, "kinetic_energy": "Ba 39%, O 30%, Sb 25%"}, {"frequency_cm-1": 117, "symmetry": "Ag", "relative_intensity": null, "raman_active": true, "kinetic_energy": "Ba 100%"}, {"frequency_cm-1": 129, "symmetry": "B2u (∥ b)", "relative_intensity": 3, "raman_active": false, "kinetic_energy": "Ba 45%, Bi 26%, Sb 15%"}, {"frequency_cm-1": 137, "symmetry": "B1g", "relative_intensity": null, "raman_active": true, "kinetic_energy": "O 72%, Ba 28%", "motion": "turns SbO₆ groups"}, {"frequency_cm-1": 138, "symmetry": "B1u (∥ c)", "relative_intensity": 4, "raman_active": false, "kinetic_energy": "O 46%, Ba 27%, Sb 26%"}, {"frequency_cm-1": 142, "symmetry": "B2u (∥ b)", "relative_intensity": 12, "raman_active": false, "kinetic_energy": "Bi 40%, Sb 30%, O 18%"}, {"frequency_cm-1": 152, "symmetry": "Ag", "relative_intensity": null, "raman_active": true, "kinetic_energy": "Ba 99%"}, {"frequency_cm-1": 156, "symmetry": "B3u (∥ a)", "relative_intensity": 26, "raman_active": false, "kinetic_energy": "Bi 48%, O 37%"}, {"frequency_cm-1": 156, "symmetry": "B3g", "relative_intensity": null, "raman_active": true, "kinetic_energy": "O 90%"}, {"frequency_cm-1": 157, "symmetry": "B1u (∥ c)", "relative_intensity": 25, "raman_active": false, "kinetic_energy": "Bi 43%, O 38%, Ba 15%"}, {"frequency_cm-1": 182, "symmetry": "B1g", "relative_intensity": null, "raman_active": true, "kinetic_energy": "O 83%, Ba 17%"}, {"frequency_cm-1": 231, "symmetry": "B3u (∥ a)", "relative_intensity": 2, "raman_active": false, "kinetic_energy": "O 98%", "motion": "bends SbO₆ groups"}, {"frequency_cm-1": 233, "symmetry": "B1u (∥ c)", "relative_intensity": 5, "raman_active": false, "kinetic_energy": "O 96%", "motion": "bends SbO₆ groups"}, {"frequency_cm-1": 238, "symmetry": "Au", "relative_intensity": null, "raman_active": false, "kinetic_energy": "O 100%", "motion": "bends SbO₆ groups"}, {"frequency_cm-1": 286, "symmetry": "B2u (∥ b)", "relative_intensity": 100, "raman_active": false, "kinetic_energy": "O 83%", "motion": "stretches Bi–O"}, {"frequency_cm-1": 329, "symmetry": "B3u (∥ a)", "relative_intensity": 23, "raman_active": false, "kinetic_energy": "Sb 50%, O 45%", "motion": "bends SbO₆ groups"}, {"frequency_cm-1": 329, "symmetry": "B1u (∥ c)", "relative_intensity": 20, "raman_active": false, "kinetic_energy": "O 48%, Sb 46%", "motion": "bends SbO₆ groups"}, {"frequency_cm-1": 332, "symmetry": "B3g", "relative_intensity": null, "raman_active": true, "kinetic_energy": "O 100%", "motion": "bends SbO₆ groups"}, {"frequency_cm-1": 335, "symmetry": "B1g", "relative_intensity": null, "raman_active": true, "kinetic_energy": "O 99%", "motion": "bends SbO₆ groups"}, {"frequency_cm-1": 351, "symmetry": "B2u (∥ b)", "relative_intensity": 0, "raman_active": false, "kinetic_energy": "O 76%, Sb 23%", "motion": "bends SbO₆ groups"}, {"frequency_cm-1": 361, "symmetry": "Ag", "relative_intensity": null, "raman_active": true, "kinetic_energy": "O 100%", "motion": "bends SbO₆ groups"}, {"frequency_cm-1": 456, "symmetry": "Ag", "relative_intensity": null, "raman_active": true, "kinetic_energy": "O 99%", "motion": "stretches Bi–O"}, {"frequency_cm-1": 488, "symmetry": "B2u (∥ b)", "relative_intensity": 17, "raman_active": false, "kinetic_energy": "O 95%", "motion": "stretches Sb–O antisymmetrically"}, {"frequency_cm-1": 507, "symmetry": "Ag", "relative_intensity": null, "raman_active": true, "kinetic_energy": "O 100%", "motion": "stretches Sb–O"}, {"frequency_cm-1": 542, "symmetry": "B1u (∥ c)", "relative_intensity": 48, "raman_active": false, "kinetic_energy": "O 92%", "motion": "stretches Sb–O antisymmetrically"}, {"frequency_cm-1": 549, "symmetry": "B3u (∥ a)", "relative_intensity": 46, "raman_active": false, "kinetic_energy": "O 93%", "motion": "stretches Sb–O antisymmetrically"}, {"frequency_cm-1": 570, "symmetry": "B2g", "relative_intensity": null, "raman_active": true, "kinetic_energy": "O 100%", "motion": "stretches Sb–O antisymmetrically"}, {"frequency_cm-1": 694, "symmetry": "Ag", "relative_intensity": null, "raman_active": true, "kinetic_energy": "O 100%", "motion": "stretches Sb–O"}]}}, "ground_state": {"method": "r²SCAN", "program": "dft", "energy_above_hull_meV_per_atom": 5, "magnetic_order": "none"}, "notes_on_the_results": {"notes": ["No line or strength counts as a value, since the structure is unstable.", "The Born charges, as means over directions and each element's atoms, are 2.69 for Ba, 4.69 for Bi, 5.28 for Sb and −2.59 for O. A line's dipole needn't follow from the mean Born charges, since their principal values run from −4.43 to −1.73 for O.", "An imaginary frequency means that in r²SCAN the crystal would distort along that vibration. Moving the atoms along the vibration at 84i cm⁻¹ would lower the space group to C2/m.", "The remaining notes are on the crystal's structure and ground state.", "Without spin–orbit coupling, a wide gap in r²SCAN of an oxide of Bi is typically within about 10% of the measured edge of absorption."]}, "run_times": {"this_property": ["r²SCAN DFPT Γ-point phonons, permittivity and Born charges with their ground state (14 atoms, 72 k-points, further k-points of its own for the field's response): 56 s on 16 vCPUs (Intel Xeon)."]}}